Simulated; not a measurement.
{"material": "I4/m Nb₅Se₄(110) on P2₁2₁2₁ Ag₂SiO₃(001)", "family": "metals on semiconductors and insulators", "design": {"substrate": "Ag2SiO3", "film": "Nb5Se4", "fit": 1}, "method": "One abrupt interface between two stoichiometric slabs in vacuum, at 0 K, with the film strained to the substrate. Indices are on the axes of each space group's standard setting. Each crystal was relaxed beforehand in r²SCAN+rVV10 in VASP. The learned potential PET-MAD ranked its faces and endings, and with D3 chose the arrangement, and but for magnetic metals and some other magnets set the film's thinning and inner displacements and each slab's far face, which DFT holds as they are. r²SCAN+rVV10 in our DFT code (PAW, 480 eV, dipole correction) relaxed up to 6 Å on each side of the interface, and the same atoms of each slab alone, for up to three pairs of endings. The values are those of the pair with the highest work of separation less the cost of its two cuts, which is the potential's less what the bare slabs gain in DFT. Band edges are those of the unstrained bulk crystals in HSE06, plus any spin–orbit shift from r²SCAN in VASP, lined up by the atoms' potentials in each slab's middle, and followed to the interface along any field there.", "check_against_measurements": {"summary": "The barriers were compared with published measurements on 249 pairs, whatever face was measured and with a pair's two barriers related by its measured gap, and were 0.45 eV off for electrons and 0.53 for holes (root mean square), with the largest misses on wide gaps. Their differences between two substrates under one metal beat predicting none, though for electrons only narrowly without the gaps of over 5 eV, but those between two metals on one substrate didn't: they were 0.44 eV off against 0.38, though 70% of those measured at 0.2 eV or more had the right sign. The works were compared with those of 62 pairs, mostly from liquid drops on ceramics or glass and then raised by 28% (the median by which the solid metals' calculated surface energies exceed their liquids' measured surface tensions), and were 0.76 J/m² too high on average, most of all on nitrides, SiC and diamond, and their differences were worse than predicting none (1.04 against 0.54 J/m²). The dipole is unchecked. Where two metals' barriers were calculated to differ by 0.65 eV or more, the measured difference was typically a third of that, so a ranking of metals is the calculation's, and may not hold in real contacts. The 25 electron barriers that were calculated at 0.6 eV or less, with 1.5 eV or more for holes, were 0.5 eV too low on average. About a fifth of the library was added after this comparison: most of its magnets, ordered alloys and semimetals, every crystal of over 24 atoms, and those with Pr, Nd or a noble gas. Eleven electron barriers with those metals, seven of them Cr's, were then 0.77 eV off, or 0.43 without Cr on BN, which was 2.2 eV too low. Three more were stopped unfinished.", "properties": {"electron barrier": {"bar": "missed, with an error in a change of substrate of 0.63 eV, against a bar of 0.40 and 1.31 for predicting no change", "least_change_taken_as_resolved": "0.65 eV"}, "hole barrier": {"bar": "missed, with an error in a change of substrate of 0.80 eV, against a bar of 0.40 and 1.71 for predicting no change", "least_change_taken_as_resolved": "0.8 eV"}}, "failed": {"a barrier's change between two metals on one substrate": "an error of 0.44 eV, against a bar of 0.40 and 0.38 for predicting no change", "work of separation": "an error in a change of 1.04 J/m², against a bar of 0.45 and 0.54 for predicting no change"}}, "known_limit": "Against measurements of liquid metals on crystals with a gap, this method's works of separation did worse than predicting no change. They are those of ideal, clean faces, and can be many times the measured ones, above all on diamond, SiC and nitrides.", "warnings": ["Nothing tests how far the two crystals would react in time, or whether this interface could be grown. Other faces, endings or oxygen contents can give very different values."], "caution": "Some of these results are doubtful; see the notes after them.", "substrate": {"formula": "Ag2SiO3", "space_group": "P2_12_12_1", "lattice_lengths_A": [4.551, 6.998, 9.953], "face": "(001)", "cells_in_the_ending": 1, "outer_planes_before_relaxing": "Ag, O at 0.7 Å, Ag at 1.6 Å, SiO₂ at 2.3 Å", "on_the_relaxed_bare_face": "each element's outermost atom lies at a depth of 0.0 Å for Ag, 0.3 Å for O and 1.9 Å for Si", "hse06_gap_eV": 2.02, "r2scan_rvv10_gap_without_spin_orbit_coupling_eV": 0.99, "spin_orbit_coupling_included": true, "bare_ionisation_energy_eV": 6.03, "bare_electron_affinity_eV": 4.02}, "film": {"formula": "Nb5Se4", "space_group": "I4/m", "lattice_lengths_A": [9.904, 9.904, 3.444], "face": "(110)", "cells_in_the_ending": 1, "outer_planes_before_relaxing": "NbSe, Se at 0.8 Å, Nb at 1.9 Å, Nb at 2.4 Å", "on_the_relaxed_bare_face": "each element's outermost atom lies at a depth of 0.0 Å for Se and 0.7 Å for Nb", "note": "The lattice lengths are the unstrained crystal's, and the bare levels the strained film's.", "bare_work_function_eV": 3.9}, "fit": "4 cells of Nb₅Se₄(110) on 3 of Ag₂SiO₃(001), with [001] along [010], in 95.5 Å² and 252 atoms; the film is strained by +1.6% and −2.5% in the plane and +0.3% along its normal", "values": {"electron_barrier_eV": 0.4, "hole_barrier_eV": 1.62, "work_of_separation_J_per_m2": 1.51, "shortest_distance_across_A": 1.96, "interface_dipole_eV": -0.52}, "standard_errors": {}, "definitions": {"electron_barrier_eV": "The substrate's conduction edge less the Fermi level.", "hole_barrier_eV": "The Fermi level less the substrate's valence edge.", "work_of_separation_J_per_m2": "The energy to part the interface into two relaxed slabs, with the film still strained.", "shortest_distance_across_A": "The shortest distance between an atom of the substrate and one of the film.", "interface_dipole_eV": "How far joining raises the film's levels against the substrate's, from where a common vacuum level puts them."}, "search": ["the learned potential PET-MAD, with D3's dispersion, relaxed 32 placings, and has a work of separation of 1.64 J/m² for this one", "Ag₂SiO₃ ends, before relaxing and in one cell of its face, in Ag, O at 0.7 Å, Ag at 1.6 Å, SiO₂ at 2.3 Å", "Nb₅Se₄ ends, before relaxing and in one cell of its face, in NbSe, Se at 0.8 Å, Nb at 1.9 Å, Nb at 2.4 Å"], "other_endings": [], "bonding": "shortest distance across 1.96 Å (Nb–O, the film's atom first); contacts within 1.17 times their covalent radii and 0.7 Å of both atoms' shortest: Nb–O 2.1 per nm² at 1.96–1.97 Å, Se–Ag 4.2 per nm² at 2.65–2.88 Å, Nb–Ag 4.2 per nm² at 2.80–3.19 Å", "structure": {"cell_A": [[0.0, 6.998, 0.0], [-13.653, 0.0, 0.0], [0.0, 0.0, 51.2]], "symbols": "Ag O Ag Si O O O O Si Ag O Ag Ag O Ag Si O O O O Si Ag O Ag Ag O Ag Si O O O O Si Ag O Ag Ag O Ag Si O O O O Si Ag O Ag Ag O Ag Si O O O O Si Ag O Ag Ag O Ag Si O O O O Si Ag O Ag Ag O Ag Si O O O O Si Ag O Ag Ag O Ag Si O O O O Si Ag O Ag Ag O Ag Si O O O O Si Ag O Ag Ag O Ag Si O O O O Si Ag O Ag Ag O Ag Si O O O O Si Ag O Ag Ag O Ag Si O O O O Si Ag O Ag Ag O Ag Si O O O O Si Ag O Ag Ag O Ag Si O O O O Si Ag O Ag Ag O Ag Si O O O O Si Ag O Ag Se Nb Se Nb Nb Nb Se Nb Se Se Nb Se Nb Nb Nb Se Nb Se Se Nb Se Nb Nb Nb Se Nb Se Se Nb Se Nb Nb Nb Se Nb Se Se Nb Se Nb Nb Nb Se Nb Se Se Nb Se Nb Nb Nb Se Nb Se Se Nb Se Nb Nb Nb Se Nb Se Se Nb Se Nb Nb Nb Se Nb Se", "substrate_atoms": 180, "positions_from_the_learned_potential_A": [[-6.87, 3.84, 6.66], [-8.24, 5.48, 6.64], [-9.08, 2.42, 8.12], [-8.83, 5.89, 8.06], [-5.39, 4.68, 8.45], [-4.99, 0.31, 8.27], [-7.24, 3.05, 9.32], [-7.69, 5.72, 9.3], [-6.6, 4.51, 9.56], [-6.36, 0.87, 9.94], [-5.91, 4.66, 11.03], [-9.04, 2.83, 11.12], [-4.59, 6.36, 11.59], [-7.72, 1.08, 11.76], [-7.27, 4.43, 12.7], [-7.06, 0.98, 13.24], [-5.93, 2.18, 13.36], [-6.41, 6.54, 13.51], [-8.69, 3.96, 14.23], [-8.2, 1.32, 14.38], [-4.78, 2.52, 14.5], [-5.0, 6.07, 15.04], [-5.48, 2.43, 15.97], [-6.92, 4.16, 16.07], [-6.73, 0.66, 16.64], [-8.17, 5.93, 16.75], [-8.66, 2.57, 17.68], [-8.87, 6.01, 18.21], [-5.45, 4.82, 18.33], [-4.97, 0.46, 18.48], [-7.24, 3.04, 19.21], [-7.73, 5.68, 19.36], [-6.6, 4.48, 19.47], [-6.38, 0.93, 20.01], [-5.9, 4.57, 20.94], [-9.0, 2.84, 21.05], [-4.65, 6.33, 21.62], [-7.75, 1.07, 21.72], [-7.27, 4.43, 22.65], [-7.06, 0.98, 23.19], [-5.93, 2.18, 23.31], [-6.41, 6.54, 23.46], [-8.69, 3.96, 24.18], [-8.2, 1.32, 24.33], [-4.78, 2.52, 24.45], [-5.0, 6.07, 24.99], [-5.37, 2.45, 25.96], [-6.84, 4.11, 26.02], [-6.57, 0.68, 26.63], [-8.0, 5.94, 26.48], [-8.61, 2.4, 27.58], [-8.77, 5.92, 27.9], [-5.12, 4.85, 28.89], [-5.02, 0.53, 28.64], [-6.83, 2.91, 28.66], [-7.62, 5.53, 29.0], [-6.58, 4.32, 29.37], [-8.91, 2.3, 30.85], [-6.76, 4.16, 30.98], [-6.6, 1.01, 30.18], [-2.32, 3.84, 6.66], [-3.69, 5.48, 6.64], [-4.53, 2.42, 8.12], [-4.27, 5.89, 8.06], [-0.84, 4.68, 8.45], [-0.44, 0.31, 8.27], [-2.69, 3.05, 9.32], [-3.14, 5.72, 9.3], [-2.05, 4.51, 9.56], [-1.81, 0.87, 9.94], [-1.36, 4.66, 11.03], [-4.49, 2.83, 11.12], [-0.04, 6.36, 11.59], [-3.17, 1.08, 11.76], [-2.72, 4.43, 12.7], [-2.51, 0.98, 13.24], [-1.38, 2.18, 13.36], [-1.86, 6.54, 13.51], [-4.14, 3.96, 14.23], [-3.65, 1.32, 14.38], [-0.23, 2.52, 14.5], [-0.45, 6.07, 15.04], [-0.93, 2.43, 15.97], [-2.37, 4.16, 16.07], [-2.18, 0.66, 16.64], [-3.62, 5.93, 16.75], [-4.1, 2.57, 17.68], [-4.32, 6.01, 18.21], [-0.9, 4.82, 18.33], [-0.41, 0.46, 18.48], [-2.69, 3.04, 19.21], [-3.18, 5.68, 19.36], [-2.04, 4.48, 19.47], [-1.83, 0.93, 20.01], [-1.35, 4.57, 20.94], [-4.45, 2.84, 21.05], [-0.1, 6.33, 21.62], [-3.2, 1.07, 21.72], [-2.72, 4.43, 22.65], [-2.51, 0.98, 23.19], [-1.38, 2.18, 23.31], [-1.86, 6.54, 23.46], [-4.14, 3.96, 24.18], [-3.65, 1.32, 24.33], [-0.23, 2.52, 24.45], [-0.45, 6.07, 24.99], [-0.99, 2.43, 25.9], [-2.42, 4.19, 26.25], [-2.28, 0.7, 26.54], [-3.66, 5.96, 26.92], [-4.1, 2.59, 28.06], [-4.22, 6.15, 28.46], [-0.79, 4.87, 28.54], [-0.0, 0.44, 28.81], [-2.61, 3.47, 29.88], [-2.93, 6.11, 29.48], [-1.88, 4.89, 29.79], [-1.61, 1.68, 29.42], [-1.04, 5.4, 31.1], [-13.0, 2.64, 30.57], [-11.42, 3.84, 6.66], [-12.8, 5.48, 6.64], [-13.63, 2.42, 8.12], [-13.38, 5.89, 8.06], [-9.94, 4.68, 8.45], [-9.55, 0.31, 8.27], [-11.79, 3.05, 9.32], [-12.24, 5.72, 9.3], [-11.16, 4.51, 9.56], [-10.91, 0.87, 9.94], [-10.46, 4.66, 11.03], [-13.59, 2.83, 11.12], [-9.14, 6.36, 11.59], [-12.27, 1.08, 11.76], [-11.82, 4.43, 12.7], [-11.61, 0.98, 13.24], [-10.48, 2.18, 13.36], [-10.96, 6.54, 13.51], [-13.24, 3.96, 14.23], [-12.75, 1.32, 14.38], [-9.33, 2.52, 14.5], [-9.55, 6.07, 15.04], [-10.03, 2.43, 15.97], [-11.48, 4.16, 16.07], [-11.28, 0.66, 16.64], [-12.73, 5.93, 16.75], [-13.21, 2.57, 17.68], [-13.42, 6.01, 18.21], [-10.0, 4.82, 18.33], [-9.52, 0.46, 18.48], [-11.79, 3.04, 19.21], [-12.28, 5.68, 19.36], [-11.15, 4.48, 19.47], [-10.93, 0.93, 20.01], [-10.45, 4.57, 20.94], [-13.55, 2.84, 21.05], [-9.2, 6.33, 21.62], [-12.31, 1.07, 21.72], [-11.82, 4.43, 22.65], [-11.61, 0.98, 23.19], [-10.48, 2.18, 23.31], [-10.96, 6.54, 23.46], [-13.24, 3.96, 24.18], [-12.75, 1.32, 24.33], [-9.33, 2.52, 24.45], [-9.55, 6.07, 24.99], [-10.06, 2.39, 25.89], [-11.47, 4.2, 25.91], [-11.31, 0.62, 26.54], [-12.79, 5.92, 26.76], [-13.16, 2.58, 27.5], [-13.24, 5.98, 28.32], [-9.87, 4.69, 27.91], [-9.51, 0.29, 28.28], [-11.53, 2.9, 28.9], [-11.98, 5.49, 29.28], [-10.81, 4.32, 29.23], [-11.01, 0.69, 29.96], [-9.92, 4.32, 30.55], [-8.76, 6.44, 30.94], [-8.41, 3.96, 44.56], [-13.28, 3.96, 44.12], [-11.38, 5.71, 43.78], [-9.08, 5.71, 42.59], [-0.06, 5.71, 42.12], [-11.5, 3.96, 41.7], [-9.17, 3.96, 40.54], [-7.29, 5.71, 39.9], [-12.09, 5.71, 39.76], [-8.42, 5.72, 37.53], [-13.22, 5.72, 37.4], [-11.39, 3.97, 36.64], [-9.01, 4.03, 35.63], [-0.04, 0.43, 35.26], [-11.44, 5.84, 34.63], [-9.07, 5.72, 33.53], [-7.18, 3.85, 32.87], [-12.16, 3.97, 32.8], [-1.58, 2.21, 44.56], [-6.46, 2.21, 44.12], [-4.55, 3.96, 43.78], [-2.26, 3.96, 42.59], [-6.89, 3.96, 42.12], [-4.67, 2.21, 41.7], [-2.34, 2.21, 40.54], [-0.46, 3.96, 39.9], [-5.26, 3.96, 39.76], [-1.59, 3.97, 37.53], [-6.39, 3.97, 37.4], [-4.52, 2.24, 36.78], [-2.2, 2.28, 35.62], [-6.8, 5.69, 35.14], [-4.59, 3.99, 34.71], [-2.23, 3.88, 33.48], [-0.35, 1.97, 33.1], [-5.13, 2.2, 32.78], [-8.41, 0.46, 44.56], [-13.28, 0.46, 44.12], [-11.38, 2.21, 43.78], [-9.08, 2.21, 42.59], [-0.06, 2.21, 42.12], [-11.5, 0.46, 41.7], [-9.17, 0.46, 40.54], [-7.29, 2.21, 39.9], [-12.09, 2.21, 39.76], [-8.42, 2.22, 37.53], [-13.22, 2.22, 37.4], [-11.36, 0.46, 36.75], [-9.0, 0.42, 35.61], [-0.01, 4.0, 35.11], [-11.54, 2.09, 34.61], [-9.15, 2.27, 33.65], [-7.22, 0.65, 33.06], [-11.94, 0.44, 32.46], [-1.58, 5.71, 44.56], [-6.46, 5.71, 44.12], [-4.55, 0.46, 43.78], [-2.26, 0.46, 42.59], [-6.89, 0.46, 42.12], [-4.67, 5.71, 41.7], [-2.34, 5.71, 40.54], [-0.46, 0.46, 39.9], [-5.26, 0.46, 39.76], [-1.59, 0.48, 37.53], [-6.39, 0.47, 37.4], [-4.53, 5.71, 36.78], [-2.21, 5.63, 35.59], [-6.79, 2.26, 35.19], [-4.63, 0.47, 34.75], [-2.33, 0.43, 33.61], [-0.4, 5.88, 32.89], [-5.28, 5.8, 32.83]], "relaxed_positions_A": [[-6.87, 3.84, 6.66], [-8.24, 5.48, 6.64], [-9.08, 2.42, 8.12], [-8.83, 5.89, 8.06], [-5.39, 4.68, 8.45], [-4.99, 0.31, 8.27], [-7.24, 3.05, 9.32], [-7.69, 5.72, 9.3], [-6.6, 4.51, 9.56], [-6.36, 0.87, 9.94], [-5.91, 4.66, 11.03], [-9.04, 2.83, 11.12], [-4.59, 6.36, 11.59], [-7.72, 1.08, 11.76], [-7.27, 4.43, 12.7], [-7.06, 0.98, 13.24], [-5.93, 2.18, 13.36], [-6.41, 6.54, 13.51], [-8.69, 3.96, 14.23], [-8.2, 1.32, 14.38], [-4.78, 2.52, 14.5], [-5.0, 6.07, 15.04], [-5.48, 2.43, 15.97], [-6.92, 4.16, 16.07], [-6.73, 0.66, 16.64], [-8.17, 5.93, 16.75], [-8.66, 2.57, 17.68], [-8.87, 6.01, 18.21], [-5.45, 4.82, 18.33], [-4.97, 0.46, 18.48], [-7.24, 3.04, 19.21], [-7.73, 5.68, 19.36], [-6.6, 4.48, 19.47], [-6.38, 0.93, 20.01], [-5.9, 4.57, 20.94], [-9.0, 2.84, 21.05], [-4.65, 6.33, 21.62], [-7.75, 1.07, 21.72], [-7.27, 4.43, 22.65], [-7.06, 0.98, 23.19], [-5.93, 2.18, 23.31], [-6.41, 6.54, 23.46], [-8.69, 3.96, 24.18], [-8.2, 1.32, 24.33], [-4.78, 2.52, 24.45], [-5.0, 6.07, 24.99], [-5.37, 2.45, 25.96], [-6.85, 4.08, 26.03], [-6.55, 0.68, 26.67], [-7.99, 5.94, 26.46], [-8.63, 2.36, 27.65], [-8.78, 5.91, 27.87], [-5.11, 4.91, 28.94], [-4.99, 0.57, 28.62], [-6.77, 2.95, 28.62], [-7.63, 5.54, 28.97], [-6.58, 4.35, 29.37], [-8.89, 2.32, 30.81], [-6.81, 4.19, 30.97], [-6.63, 1.0, 30.11], [-2.32, 3.84, 6.66], [-3.69, 5.48, 6.64], [-4.53, 2.42, 8.12], [-4.27, 5.89, 8.06], [-0.84, 4.68, 8.45], [-0.44, 0.31, 8.27], [-2.69, 3.05, 9.32], [-3.14, 5.72, 9.3], [-2.05, 4.51, 9.56], [-1.81, 0.87, 9.94], [-1.36, 4.66, 11.03], [-4.49, 2.83, 11.12], [-0.04, 6.36, 11.59], [-3.17, 1.08, 11.76], [-2.72, 4.43, 12.7], [-2.51, 0.98, 13.24], [-1.38, 2.18, 13.36], [-1.86, 6.54, 13.51], [-4.14, 3.96, 14.23], [-3.65, 1.32, 14.38], [-0.23, 2.52, 14.5], [-0.45, 6.07, 15.04], [-0.93, 2.43, 15.97], [-2.37, 4.16, 16.07], [-2.18, 0.66, 16.64], [-3.62, 5.93, 16.75], [-4.1, 2.57, 17.68], [-4.32, 6.01, 18.21], [-0.9, 4.82, 18.33], [-0.41, 0.46, 18.48], [-2.69, 3.04, 19.21], [-3.18, 5.68, 19.36], [-2.04, 4.48, 19.47], [-1.83, 0.93, 20.01], [-1.35, 4.57, 20.94], [-4.45, 2.84, 21.05], [-0.1, 6.33, 21.62], [-3.2, 1.07, 21.72], [-2.72, 4.43, 22.65], [-2.51, 0.98, 23.19], [-1.38, 2.18, 23.31], [-1.86, 6.54, 23.46], [-4.14, 3.96, 24.18], [-3.65, 1.32, 24.33], [-0.23, 2.52, 24.45], [-0.45, 6.07, 24.99], [-0.99, 2.44, 25.9], [-2.45, 4.2, 26.2], [-2.3, 0.72, 26.54], [-3.67, 5.96, 26.91], [-4.11, 2.65, 28.04], [-4.21, 6.18, 28.46], [-0.78, 4.87, 28.48], [0.02, 0.44, 28.77], [-2.62, 3.46, 29.77], [-2.9, 6.13, 29.45], [-1.87, 4.88, 29.73], [-1.62, 1.65, 29.36], [-1.02, 5.32, 31.06], [-13.05, 2.73, 30.56], [-11.42, 3.84, 6.66], [-12.8, 5.48, 6.64], [-13.63, 2.42, 8.12], [-13.38, 5.89, 8.06], [-9.94, 4.68, 8.45], [-9.55, 0.31, 8.27], [-11.79, 3.05, 9.32], [-12.24, 5.72, 9.3], [-11.16, 4.51, 9.56], [-10.91, 0.87, 9.94], [-10.46, 4.66, 11.03], [-13.59, 2.83, 11.12], [-9.14, 6.36, 11.59], [-12.27, 1.08, 11.76], [-11.82, 4.43, 12.7], [-11.61, 0.98, 13.24], [-10.48, 2.18, 13.36], [-10.96, 6.54, 13.51], [-13.24, 3.96, 14.23], [-12.75, 1.32, 14.38], [-9.33, 2.52, 14.5], [-9.55, 6.07, 15.04], [-10.03, 2.43, 15.97], [-11.48, 4.16, 16.07], [-11.28, 0.66, 16.64], [-12.73, 5.93, 16.75], [-13.21, 2.57, 17.68], [-13.42, 6.01, 18.21], [-10.0, 4.82, 18.33], [-9.52, 0.46, 18.48], [-11.79, 3.04, 19.21], [-12.28, 5.68, 19.36], [-11.15, 4.48, 19.47], [-10.93, 0.93, 20.01], [-10.45, 4.57, 20.94], [-13.55, 2.84, 21.05], [-9.2, 6.33, 21.62], [-12.31, 1.07, 21.72], [-11.82, 4.43, 22.65], [-11.61, 0.98, 23.19], [-10.48, 2.18, 23.31], [-10.96, 6.54, 23.46], [-13.24, 3.96, 24.18], [-12.75, 1.32, 24.33], [-9.33, 2.52, 24.45], [-9.55, 6.07, 24.99], [-10.05, 2.41, 25.9], [-11.47, 4.19, 25.9], [-11.29, 0.64, 26.54], [-12.76, 5.92, 26.72], [-13.16, 2.58, 27.5], [-13.22, 5.97, 28.28], [-9.86, 4.66, 27.9], [-9.55, 0.27, 28.26], [-11.52, 2.87, 28.9], [-11.98, 5.46, 29.24], [-10.81, 4.3, 29.2], [-11.05, 0.72, 29.97], [-9.93, 4.32, 30.54], [-8.79, 6.45, 30.94], [-8.41, 3.94, 44.6], [-13.28, 3.94, 44.17], [-11.37, 5.69, 43.83], [-9.08, 5.69, 42.63], [-0.06, 5.69, 42.17], [-11.49, 3.94, 41.74], [-9.16, 3.94, 40.58], [-7.29, 5.69, 39.95], [-12.09, 5.69, 39.81], [-8.42, 5.7, 37.58], [-13.22, 5.7, 37.45], [-11.39, 3.95, 36.6], [-8.97, 4.01, 35.66], [-0.04, 0.43, 35.26], [-11.44, 5.85, 34.66], [-9.06, 5.71, 33.55], [-7.19, 3.79, 32.86], [-12.18, 3.97, 32.81], [-1.58, 2.19, 44.6], [-6.46, 2.19, 44.17], [-4.55, 3.94, 43.83], [-2.26, 3.94, 42.63], [-6.88, 3.94, 42.17], [-4.67, 2.19, 41.74], [-2.34, 2.19, 40.58], [-0.46, 3.94, 39.95], [-5.26, 3.94, 39.81], [-1.59, 3.96, 37.58], [-6.39, 3.95, 37.45], [-4.5, 2.21, 36.8], [-2.19, 2.26, 35.65], [-6.82, 5.7, 35.17], [-4.6, 3.94, 34.74], [-2.24, 3.85, 33.51], [-0.36, 1.9, 33.07], [-5.12, 2.19, 32.74], [-8.41, 0.44, 44.6], [-13.28, 0.44, 44.17], [-11.37, 2.19, 43.83], [-9.08, 2.19, 42.63], [-0.06, 2.19, 42.17], [-11.49, 0.44, 41.74], [-9.16, 0.44, 40.58], [-7.29, 2.19, 39.95], [-12.09, 2.19, 39.81], [-8.42, 2.21, 37.58], [-13.22, 2.2, 37.45], [-11.34, 0.46, 36.76], [-8.99, 0.41, 35.63], [-0.0, 3.98, 35.1], [-11.53, 2.03, 34.6], [-9.16, 2.25, 33.67], [-7.22, 0.69, 32.99], [-11.93, 0.4, 32.45], [-1.58, 5.69, 44.6], [-6.46, 5.69, 44.17], [-4.55, 0.44, 43.83], [-2.26, 0.44, 42.63], [-6.88, 0.44, 42.17], [-4.67, 5.69, 41.74], [-2.34, 5.69, 40.58], [-0.46, 0.44, 39.95], [-5.26, 0.44, 39.81], [-1.59, 0.46, 37.58], [-6.39, 0.45, 37.45], [-4.52, 5.69, 36.77], [-2.19, 5.61, 35.63], [-6.78, 2.22, 35.21], [-4.63, 0.47, 34.79], [-2.35, 0.4, 33.6], [-0.42, 5.87, 32.84], [-5.32, 5.78, 32.87]], "largest_force_eV_per_A": 0.061}, "notes_on_the_results": {"warnings": ["The joined cell has rearranged, moving an atom of Ag in Ag₂SiO₃ by 3.6 Å, and another search could end elsewhere.", "The crystals have begun to react or mix, and the values include that. These atoms have lost at least half of their shortest bonds to their own crystal, and are bonded to the other: 1 Ag of Ag₂SiO₃ (from O to Se).", "Alone, the slab of Ag₂SiO₃ has rearranged, moving an atom of Ag by 2.2 Å. Its bare levels are that slab's, and the work is measured against it."]}, "run_times": ["structure search with the learned potential PET-MAD and D3 (252 atoms): 903 s on 16 vCPUs (AMD EPYC).", "r²SCAN+rVV10 potentials and edges of a bulk crystal in our DFT code (24 atoms): 16 s on 16 vCPUs (AMD EPYC).", "HSE06 band edges of a bulk crystal in our DFT code (24 atoms): 9 s on 60 vCPUs (AMD EPYC).", "r²SCAN+rVV10 relaxation of a slab in our DFT code, 3 runs (72 to 252 atoms): 136 to 850 s each on 16 vCPUs (AMD EPYC, Intel Xeon).", "r²SCAN+rVV10 single point of a slab in our DFT code (252 atoms): 463 s on 60 vCPUs (AMD EPYC).", "r²SCAN+rVV10 single point of a slab in our DFT code, 2 runs (72 to 180 atoms): 159 to 360 s each on 16 vCPUs (AMD EPYC, Intel Xeon)."]}